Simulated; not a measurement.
{"material": "I4/mcm Fe₂B(101) on I4/mmm Rb₂HgO₂(001)", "family": "metals on semiconductors and insulators", "design": {"substrate": "Rb2HgO2", "film": "Fe2B", "fit": 1}, "method": "One abrupt interface between two stoichiometric slabs in vacuum, at 0 K, with the film strained to the substrate. Indices are on the axes of each space group's standard setting. Each crystal was relaxed beforehand in r²SCAN+rVV10 in VASP. The learned potential PET-MAD ranked its faces and endings, and with D3 chose the arrangement, and but for magnetic metals and some other magnets set the film's thinning and inner displacements and each slab's far face, which DFT holds as they are. r²SCAN+rVV10 in our DFT code (PAW, 480 eV, dipole correction) relaxed up to 6 Å on each side of the interface, and the same atoms of each slab alone, for up to three pairs of endings. The values are those of the pair with the highest work of separation less the cost of its two cuts, which is the potential's less what the bare slabs gain in DFT. Band edges are those of the unstrained bulk crystals in HSE06, plus any spin–orbit shift from r²SCAN in VASP, lined up by the atoms' potentials in each slab's middle, and followed to the interface along any field there.", "check_against_measurements": {"summary": "The barriers were compared with published measurements on 249 pairs, whatever face was measured and with a pair's two barriers related by its measured gap, and were 0.45 eV off for electrons and 0.53 for holes (root mean square), with the largest misses on wide gaps. Their differences between two substrates under one metal beat predicting none, though for electrons only narrowly without the gaps of over 5 eV, but those between two metals on one substrate didn't: they were 0.44 eV off against 0.38, though 70% of those measured at 0.2 eV or more had the right sign. The works were compared with those of 62 pairs, mostly from liquid drops on ceramics or glass and then raised by 28% (the median by which the solid metals' calculated surface energies exceed their liquids' measured surface tensions), and were 0.76 J/m² too high on average, most of all on nitrides, SiC and diamond, and their differences were worse than predicting none (1.04 against 0.54 J/m²). The dipole is unchecked. Where two metals' barriers were calculated to differ by 0.65 eV or more, the measured difference was typically a third of that, so a ranking of metals is the calculation's, and may not hold in real contacts. The 25 electron barriers that were calculated at 0.6 eV or less, with 1.5 eV or more for holes, were 0.5 eV too low on average. About a fifth of the library was added after this comparison: most of its magnets, ordered alloys and semimetals, every crystal of over 24 atoms, and those with Pr, Nd or a noble gas. Eleven electron barriers with those metals, seven of them Cr's, were then 0.77 eV off, or 0.43 without Cr on BN, which was 2.2 eV too low. Three more were stopped unfinished.", "properties": {"electron barrier": {"bar": "missed, with an error in a change of substrate of 0.63 eV, against a bar of 0.40 and 1.31 for predicting no change", "least_change_taken_as_resolved": "0.65 eV"}, "hole barrier": {"bar": "missed, with an error in a change of substrate of 0.80 eV, against a bar of 0.40 and 1.71 for predicting no change", "least_change_taken_as_resolved": "0.8 eV"}}, "failed": {"a barrier's change between two metals on one substrate": "an error of 0.44 eV, against a bar of 0.40 and 0.38 for predicting no change", "work of separation": "an error in a change of 1.04 J/m², against a bar of 0.45 and 0.54 for predicting no change"}}, "known_limit": "Against measurements of liquid metals on crystals with a gap, this method's works of separation did worse than predicting no change. They are those of ideal, clean faces, and can be many times the measured ones, above all on diamond, SiC and nitrides. Our DFT code often warns that a k-mesh, which is shifted off Γ, lacks the crystal's symmetry. For 107 bulk crystals with that warning, the HSE06 gaps were within 0.1 eV of VASP's. Its effect on the slabs is untested.", "warnings": ["Nothing tests how far the two crystals would react in time, or whether this interface could be grown. Other faces, endings or oxygen contents can give very different values."], "caution": "Some of these results are doubtful; see the notes after them.", "substrate": {"formula": "Rb2HgO2", "space_group": "I4/mmm", "lattice_lengths_A": [4.087, 4.087, 14.263], "face": "(001)", "cells_in_the_ending": 1, "outer_planes_before_relaxing": "Rb, O at 0.4 Å, Hg at 2.4 Å", "on_the_relaxed_bare_face": "each element's outermost atom lies at a depth of 0.0 Å for Rb, 0.4 Å for O and 2.4 Å for Hg", "hse06_gap_eV": 3.39, "r2scan_rvv10_gap_without_spin_orbit_coupling_eV": 2.46, "spin_orbit_coupling_included": true, "bare_ionisation_energy_eV": 3.67, "bare_electron_affinity_eV": 0.28}, "film": {"formula": "Fe2B", "space_group": "I4/mcm", "lattice_lengths_A": [5.081, 5.081, 4.226], "face": "(101)", "cells_in_the_ending": 1, "outer_planes_before_relaxing": "FeB, Fe at 0.5 Å, FeB at 1.8 Å, Fe at 2.2 Å", "on_the_relaxed_bare_face": "each element's outermost atom lies at a depth of 0.0 Å for Fe and 0.4 Å for B", "note": "The lattice lengths are the unstrained crystal's, and the bare levels the strained film's.", "bare_work_function_eV": 4.22}, "fit": "3 cells of Fe₂B(101) on 3 of Rb₂HgO₂(001), with [1-1-1] along [010], in 50.1 Å² and 108 atoms; the film is strained by +4.1% and −4.4% in the plane and +0.2% along its normal", "values": {"electron_barrier_eV": 1.5, "hole_barrier_eV": 1.89, "work_of_separation_J_per_m2": 0.93, "shortest_distance_across_A": 1.7, "interface_dipole_eV": 2.44}, "standard_errors": {}, "definitions": {"electron_barrier_eV": "The substrate's conduction edge less the Fermi level.", "hole_barrier_eV": "The Fermi level less the substrate's valence edge.", "work_of_separation_J_per_m2": "The energy to part the interface into two relaxed slabs, with the film still strained.", "shortest_distance_across_A": "The shortest distance between an atom of the substrate and one of the film.", "interface_dipole_eV": "How far joining raises the film's levels against the substrate's, from where a common vacuum level puts them."}, "search": ["the learned potential PET-MAD, with D3's dispersion, relaxed 32 placings, and has a work of separation of 1.75 J/m² for this one", "Rb₂HgO₂ ends, before relaxing and in one cell of its face, in Rb, O at 0.4 Å, Hg at 2.4 Å", "Fe₂B ends, before relaxing and in one cell of its face, in FeB, Fe at 0.5 Å, FeB at 1.8 Å, Fe at 2.2 Å", "the potential has no spin, and was given Cr in place of Fe", "in the search, ferromagnetic Fe₂B kept its bulk's structure throughout"], "other_endings": [], "bonding": "shortest distance across 1.70 Å (Fe–O, the film's atom first); contacts within 1.17 times their covalent radii and 0.7 Å of both atoms' shortest: Fe–O 6.0 per nm² at 1.70–1.85 Å, Fe–Rb 6.0 per nm² at 3.26–3.67 Å, B–Rb 4.0 per nm² at 3.30 Å", "structure": {"cell_A": [[4.087, 0.0, 0.0], [0.0, 12.262, 0.0], [0.0, 0.0, 46.08]], "symbols": "Rb O Hg O Rb Rb O Hg O Rb Rb O Hg O Rb Rb O Hg O Rb Rb O Hg O Rb Rb O Hg O Rb Rb O Hg O Rb Rb O Hg O Rb Rb O Hg O Rb Fe B Fe Fe B Fe Fe B Fe Fe B Fe Fe B Fe Fe B Fe Fe B Fe Fe B Fe Fe B Fe Fe B Fe Fe B Fe Fe B Fe Fe B Fe Fe B Fe Fe B Fe Fe B Fe Fe B Fe Fe B Fe Fe B Fe Fe B Fe Fe B Fe", "substrate_atoms": 45, "positions_from_the_learned_potential_A": [[2.05, 2.05, 7.03], [0.01, 0.01, 7.53], [0.0, 0.01, 9.5], [4.09, 4.09, 11.47], [2.04, 2.04, 11.87], [0.0, 0.0, 14.23], [2.04, 2.04, 14.63], [2.04, 2.04, 16.62], [2.04, 2.04, 18.6], [0.0, 0.0, 19.0], [2.04, 2.04, 21.36], [4.07, 0.3, 21.74], [4.08, 11.55, 23.57], [1.09, 4.4, 26.95], [0.7, 1.55, 26.04], [2.05, 6.14, 7.03], [0.01, 4.1, 7.53], [0.0, 4.09, 9.5], [4.09, 8.17, 11.47], [2.04, 6.13, 11.87], [0.0, 4.09, 14.23], [2.04, 6.13, 14.63], [2.04, 6.13, 16.62], [2.04, 6.13, 18.6], [0.0, 4.09, 19.0], [2.04, 6.13, 21.36], [3.41, 4.32, 23.29], [0.17, 4.44, 25.03], [4.05, 8.38, 27.1], [2.1, 6.85, 26.07], [2.05, 10.23, 7.03], [0.01, 8.19, 7.53], [0.0, 8.18, 9.5], [4.09, 12.26, 11.47], [2.04, 10.22, 11.87], [0.0, 8.17, 14.23], [2.04, 10.22, 14.63], [2.04, 10.22, 16.62], [2.04, 10.22, 18.6], [0.0, 8.17, 19.0], [2.04, 10.22, 21.36], [4.08, 7.97, 21.66], [0.01, 8.74, 23.6], [2.69, 0.24, 27.1], [2.03, 10.16, 26.17], [0.59, 1.99, 39.05], [0.4, 4.18, 38.78], [2.48, 3.64, 38.51], [2.65, 1.46, 37.42], [3.37, 5.01, 37.15], [0.46, 3.11, 36.88], [2.45, 3.67, 35.79], [3.62, 1.76, 35.52], [0.25, 5.31, 35.25], [0.42, 3.14, 34.17], [2.51, 2.6, 33.9], [2.32, 4.78, 33.63], [0.22, 5.34, 32.54], [1.39, 3.43, 32.27], [3.48, 2.89, 32.0], [2.28, 4.81, 30.91], [0.28, 4.27, 30.64], [1.45, 2.36, 30.37], [3.44, 2.92, 29.28], [3.25, 5.1, 29.01], [1.25, 4.56, 28.74], [1.95, 10.17, 39.05], [1.76, 0.09, 38.78], [3.85, 11.81, 38.51], [4.01, 9.64, 37.42], [0.65, 0.93, 37.15], [1.82, 11.28, 36.88], [3.81, 11.84, 35.79], [0.89, 9.94, 35.52], [1.62, 1.22, 35.25], [1.78, 11.31, 34.17], [3.87, 10.77, 33.9], [3.68, 0.69, 33.63], [1.58, 1.25, 32.54], [2.75, 11.61, 32.27], [0.75, 11.07, 32.0], [3.64, 0.72, 30.91], [1.64, 0.18, 30.64], [2.81, 10.54, 30.37], [0.71, 11.1, 29.28], [0.53, 1.02, 29.01], [2.61, 0.48, 28.74], [3.31, 6.08, 39.05], [3.12, 8.26, 38.78], [1.12, 7.72, 38.51], [1.29, 5.55, 37.42], [2.01, 9.1, 37.15], [3.18, 7.19, 36.88], [1.08, 7.75, 35.79], [2.26, 5.85, 35.52], [2.98, 9.4, 35.25], [3.15, 7.22, 34.17], [1.14, 6.68, 33.9], [0.96, 8.87, 33.63], [2.94, 9.42, 32.54], [0.03, 7.52, 32.27], [2.11, 6.98, 32.0], [0.92, 8.89, 30.91], [3.0, 8.35, 30.64], [0.09, 6.45, 30.37], [2.08, 7.01, 29.28], [1.89, 9.19, 29.01], [3.97, 8.65, 28.74]], "relaxed_positions_A": [[2.05, 2.05, 7.03], [0.01, 0.01, 7.53], [0.0, 0.01, 9.5], [4.09, 4.09, 11.47], [2.04, 2.04, 11.87], [0.0, 0.0, 14.23], [2.04, 2.04, 14.63], [2.04, 2.04, 16.62], [2.04, 2.04, 18.6], [0.0, 0.0, 19.0], [2.04, 2.04, 21.36], [4.08, 0.2, 21.64], [4.07, 11.66, 23.61], [0.89, 4.55, 26.6], [0.76, 1.69, 26.08], [2.05, 6.14, 7.03], [0.01, 4.1, 7.53], [0.0, 4.09, 9.5], [4.09, 8.17, 11.47], [2.04, 6.13, 11.87], [0.0, 4.09, 14.23], [2.04, 6.13, 14.63], [2.04, 6.13, 16.62], [2.04, 6.13, 18.6], [0.0, 4.09, 19.0], [2.04, 6.13, 21.36], [3.76, 4.3, 22.8], [0.23, 4.5, 24.64], [4.11, 8.5, 27.01], [2.2, 6.91, 26.05], [2.05, 10.23, 7.03], [0.01, 8.19, 7.53], [0.0, 8.18, 9.5], [4.09, 12.26, 11.47], [2.04, 10.22, 11.87], [0.0, 8.17, 14.23], [2.04, 10.22, 14.63], [2.04, 10.22, 16.62], [2.04, 10.22, 18.6], [0.0, 8.17, 19.0], [2.04, 10.22, 21.36], [4.08, 8.07, 21.6], [0.04, 8.65, 23.64], [2.78, 0.37, 27.03], [2.04, 10.25, 26.19], [0.57, 1.93, 39.1], [0.38, 4.11, 38.83], [2.47, 3.57, 38.56], [2.63, 1.4, 37.47], [3.36, 4.95, 37.2], [0.44, 3.04, 36.93], [2.43, 3.6, 35.84], [3.6, 1.69, 35.57], [0.24, 5.24, 35.3], [0.41, 3.07, 34.22], [2.49, 2.53, 33.95], [2.3, 4.75, 33.7], [0.21, 5.22, 32.52], [1.48, 3.29, 32.43], [3.51, 2.88, 32.01], [2.15, 4.74, 30.94], [0.14, 4.32, 30.48], [1.43, 2.41, 30.4], [3.45, 2.81, 29.27], [3.16, 5.02, 29.17], [1.05, 4.69, 28.44], [1.93, 10.1, 39.1], [1.75, 0.02, 38.83], [3.83, 11.74, 38.56], [4.0, 9.57, 37.47], [0.63, 0.86, 37.2], [1.81, 11.21, 36.93], [3.79, 11.77, 35.84], [0.88, 9.87, 35.57], [1.6, 1.15, 35.3], [1.77, 11.24, 34.22], [3.85, 10.7, 33.95], [3.68, 0.66, 33.7], [1.59, 1.14, 32.56], [2.82, 11.48, 32.41], [0.78, 11.01, 32.04], [3.61, 0.68, 31.05], [1.6, 0.2, 30.62], [2.81, 10.57, 30.42], [0.73, 11.03, 29.32], [0.58, 0.91, 29.28], [2.66, 0.5, 28.73], [3.3, 6.01, 39.1], [3.11, 8.2, 38.83], [1.11, 7.66, 38.56], [1.27, 5.48, 37.47], [1.99, 9.03, 37.2], [3.17, 7.13, 36.93], [1.07, 7.69, 35.84], [2.24, 5.78, 35.57], [2.96, 9.33, 35.3], [3.13, 7.16, 34.22], [1.13, 6.62, 33.95], [0.94, 8.82, 33.7], [2.94, 9.32, 32.56], [0.09, 7.38, 32.4], [2.13, 6.91, 32.02], [0.87, 8.83, 31.03], [2.94, 8.37, 30.61], [0.04, 6.48, 30.38], [2.06, 6.95, 29.3], [1.93, 9.09, 29.27], [4.0, 8.67, 28.7]], "largest_force_eV_per_A": 0.079}, "notes_on_the_results": {"warnings": ["The joined cell has rearranged, moving an atom of O in Rb₂HgO₂ by 1.9 Å, and another search could end elsewhere.", "The crystals have begun to react or mix, and the values include that. These atoms have lost at least half of their shortest bonds to their own crystal, and are bonded to the other: 2 O of Rb₂HgO₂ (from Hg to Fe)."]}, "run_times": ["structure search with the learned potential PET-MAD and D3 (108 atoms): 288 s on 16 vCPUs (AMD EPYC).", "r²SCAN+rVV10 potentials and edges of a bulk crystal in our DFT code (5 atoms): 5 s on 16 vCPUs (AMD EPYC).", "HSE06 band edges of a bulk crystal in our DFT code (5 atoms): 8 s on 16 vCPUs (AMD EPYC).", "r²SCAN+rVV10 relaxation of a slab in our DFT code, 3 runs (45 to 108 atoms): 48 to 3,125 s each on 16 vCPUs (AMD EPYC, Intel Xeon).", "r²SCAN+rVV10 single point of a slab in our DFT code (108 atoms): 428 s on 60 vCPUs (Intel Xeon).", "r²SCAN+rVV10 single point of a slab in our DFT code, 2 runs (45 to 63 atoms): 46 to 143 s each on 16 vCPUs (AMD EPYC)."]}